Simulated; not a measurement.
{"series": "Paramagnetic pairs with Mg on a site of Al in α-Al₂O₃, at the charge +1", "what_changes": "its partner (a small v is a vacancy)", "about": "These values are gathered from the members' own records, and the series may have further members that aren't given here. A pair of members is compared in the methods that have both. The methods disagree on it if two put it in opposite orders, each by more than any stated margin, and it's otherwise too close to tell if one is within that margin. Signs are counted likewise. A percentage is null where the mean size is within the margin. Agreement between methods doesn't show that they're right.", "quantities": [{"quantity": "the principal hyperfine coupling of ²⁷Al, for the shell and along the axis where it's largest in HSE06, in MHz", "methods_and_checks": ["These are calculated by DFT in VASP, in HSE06, a dielectric-dependent PBE0, r²SCAN and PBEsol, all at HSE06's static structure, with no spin–orbit coupling. Even in the hybrids, a small isotropic part can be off by tens of per cent or more for that reason, as each record's tests on radicals show. Each cell has one k-point. For the same spin density a coupling goes as 1/S. Against measured couplings, HSE06's median error in size was 7% for nuclei other than transition-metal guests' own, which passed our check, and 39% for those, which missed it: d³ and d⁵ ions were too small, and the d⁷ and d⁸ ions of Co, Ni and Cu too large."], "members": [{"member": "C_Al, S = 1/2", "HSE06": -29.4, "DD-PBE0": -29.9, "r²SCAN": -27.6, "PBEsol": -23.5}, {"member": "Cl_O, S = 1/2", "note": "never the lowest charge", "HSE06": -28.7, "DD-PBE0": -30.7, "r²SCAN": -23.6, "PBEsol": -18.5}, {"member": "Cu_i, S = 1/2", "note": "the PAW file's error in its metal's a is large", "HSE06": -6.58, "DD-PBE0": -6.53, "r²SCAN": -6.41, "PBEsol": -6.48}, {"member": "F_O, S = 1/2", "HSE06": -23.2, "DD-PBE0": -24.2, "r²SCAN": -18.9, "PBEsol": -13.8}, {"member": "Ga_Al, S = 1", "HSE06": -12.2, "DD-PBE0": -13.0, "r²SCAN": -10.1, "PBEsol": -7.69}, {"member": "Ge_Al, S = 1/2", "HSE06": -23.3, "DD-PBE0": -24.3, "r²SCAN": -19.3, "PBEsol": -14.5}, {"member": "H_i, S = 1/2", "note": "never the lowest charge", "HSE06": -25.6, "DD-PBE0": -26.2, "r²SCAN": -22.9, "PBEsol": -18.8}, {"member": "Hf_Al, S = 1/2", "HSE06": -29.1, "DD-PBE0": -31.7, "r²SCAN": -23.1, "PBEsol": -17.6}, {"member": "Mg_Al, S = 3/2", "note": "another state is close", "HSE06": -8.75, "DD-PBE0": -9.12, "r²SCAN": -7.69, "PBEsol": -6.25}, {"member": "N_O, S = 1/2", "HSE06": -24.6, "DD-PBE0": -25.6, "r²SCAN": -25.6, "PBEsol": -21.2}, {"member": "Si_Al, S = 1/2", "HSE06": -25.1, "DD-PBE0": -26.2, "r²SCAN": -20.9, "PBEsol": -16.0}, {"member": "Y_Al, S = 1", "HSE06": -13.7, "DD-PBE0": -14.2, "r²SCAN": -11.7, "PBEsol": -9.09}, {"member": "Zn_Al, S = 3/2", "HSE06": -8.6, "DD-PBE0": -9.05, "r²SCAN": -7.21, "PBEsol": -5.91}, {"member": "Zr_Al, S = 1/2", "note": "a small coupling of Zr is rough", "HSE06": -29.3, "DD-PBE0": -31.9, "r²SCAN": -23.3, "PBEsol": -17.9}], "agreement": {"margin": 1.0, "all methods": {"on_each_member's_sign": {"agree": 14, "disagree": 0}, "on_each_pair's_order": {"agree": 72, "disagree": 6, "too_close_to_tell": 13}}, "DD-PBE0 against HSE06": {"on_each_member's_sign": {"agree": 14, "disagree": 0}, "on_each_pair's_order": {"agree": 80, "disagree": 0, "too_close_to_tell": 11}, "mean_difference": -1.03, "mean_absolute_difference_as_percent_of_the_mean_size": 5.1, "mean_absolute_difference_in_changes_between_members_as_percent_of_their_mean_size": 9.1}, "r²SCAN against HSE06": {"on_each_member's_sign": {"agree": 14, "disagree": 0}, "on_each_pair's_order": {"agree": 73, "disagree": 3, "too_close_to_tell": 15}, "mean_difference": 2.84, "mean_absolute_difference_as_percent_of_the_mean_size": 14.5, "mean_absolute_difference_in_changes_between_members_as_percent_of_their_mean_size": 25.9}, "PBEsol against HSE06": {"on_each_member's_sign": {"agree": 14, "disagree": 0}, "on_each_pair's_order": {"agree": 72, "disagree": 4, "too_close_to_tell": 15}, "mean_difference": 6.49, "mean_absolute_difference_as_percent_of_the_mean_size": 31.6, "mean_absolute_difference_in_changes_between_members_as_percent_of_their_mean_size": 44.1}}}, {"quantity": "the principal hyperfine coupling of ¹⁷O, for the shell and along the axis where it's largest in HSE06, in MHz", "methods_and_checks": ["These are calculated by DFT in VASP, in HSE06, a dielectric-dependent PBE0, r²SCAN and PBEsol, all at HSE06's static structure, with no spin–orbit coupling. Even in the hybrids, a small isotropic part can be off by tens of per cent or more for that reason, as each record's tests on radicals show. Each cell has one k-point. For the same spin density a coupling goes as 1/S. Against measured couplings, HSE06's median error in size was 7% for nuclei other than transition-metal guests' own, which passed our check, and 39% for those, which missed it: d³ and d⁵ ions were too small, and the d⁷ and d⁸ ions of Co, Ni and Cu too large."], "members": [{"member": "C_Al, S = 1/2", "HSE06": -297.0, "DD-PBE0": -313.0, "r²SCAN": -321.0, "PBEsol": -213.0}, {"member": "Cl_O, S = 1/2", "note": "never the lowest charge", "HSE06": -263.0, "DD-PBE0": -283.0, "r²SCAN": -267.0, "PBEsol": -179.0}, {"member": "Cu_i, S = 1/2", "note": "the PAW file's error in its metal's a is large", "HSE06": -64.7, "DD-PBE0": -63.1, "r²SCAN": -74.3, "PBEsol": -66.6}, {"member": "F_O, S = 1/2", "HSE06": -269.0, "DD-PBE0": -293.0, "r²SCAN": -252.0, "PBEsol": -159.0}, {"member": "Ga_Al, S = 1", "HSE06": -139.0, "DD-PBE0": -150.0, "r²SCAN": -134.0, "PBEsol": -85.3}, {"member": "Ge_Al, S = 1/2", "HSE06": -254.0, "DD-PBE0": -278.0, "r²SCAN": -237.0, "PBEsol": -150.0}, {"member": "H_i, S = 1/2", "note": "never the lowest charge", "HSE06": -297.0, "DD-PBE0": -315.0, "r²SCAN": -310.0, "PBEsol": -202.0}, {"member": "Hf_Al, S = 1/2", "HSE06": -243.0, "DD-PBE0": -264.0, "r²SCAN": -240.0, "PBEsol": -161.0}, {"member": "Mg_Al, S = 3/2", "note": "another state is close", "HSE06": -87.1, "DD-PBE0": -94.2, "r²SCAN": -86.9, "PBEsol": -55.7}, {"member": "N_O, S = 1/2", "HSE06": -47.6, "DD-PBE0": -48.1, "r²SCAN": -54.3, "PBEsol": -42.9}, {"member": "Si_Al, S = 1/2", "HSE06": -270.0, "DD-PBE0": -293.0, "r²SCAN": -263.0, "PBEsol": -169.0}, {"member": "Y_Al, S = 1", "HSE06": -140.0, "DD-PBE0": -149.0, "r²SCAN": -142.0, "PBEsol": -92.6}, {"member": "Zn_Al, S = 3/2", "HSE06": -91.2, "DD-PBE0": -98.7, "r²SCAN": -88.5, "PBEsol": -55.9}, {"member": "Zr_Al, S = 1/2", "note": "a small coupling of Zr is rough", "HSE06": -243.0, "DD-PBE0": -264.0, "r²SCAN": -241.0, "PBEsol": -161.0}], "agreement": {"margin": 1.0, "all methods": {"on_each_member's_sign": {"agree": 14, "disagree": 0}, "on_each_pair's_order": {"agree": 78, "disagree": 9, "too_close_to_tell": 4}}, "DD-PBE0 against HSE06": {"on_each_member's_sign": {"agree": 14, "disagree": 0}, "on_each_pair's_order": {"agree": 87, "disagree": 0, "too_close_to_tell": 4}, "mean_difference": -14.3, "mean_absolute_difference_as_percent_of_the_mean_size": 7.5, "mean_absolute_difference_in_changes_between_members_as_percent_of_their_mean_size": 9.5}, "r²SCAN against HSE06": {"on_each_member's_sign": {"agree": 14, "disagree": 0}, "on_each_pair's_order": {"agree": 83, "disagree": 4, "too_close_to_tell": 4}, "mean_difference": -0.386, "mean_absolute_difference_as_percent_of_the_mean_size": 4.2, "mean_absolute_difference_in_changes_between_members_as_percent_of_their_mean_size": 11.9}, "PBEsol against HSE06": {"on_each_member's_sign": {"agree": 14, "disagree": 0}, "on_each_pair's_order": {"agree": 78, "disagree": 8, "too_close_to_tell": 5}, "mean_difference": 65.2, "mean_absolute_difference_as_percent_of_the_mean_size": 33.9, "mean_absolute_difference_in_changes_between_members_as_percent_of_their_mean_size": 40.1}}}]}